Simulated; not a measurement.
{"formula": "EuZn2Si2O7", "space_group": "Cmcm", "property": "plasma frequency and Fermi velocity", "method": {"name": "r²SCAN", "program": "The DFT code and BoltzTraP2 26.3.1", "known_error": "In our tests on 28 metals, its plasma frequencies missed the measured ones by 13% in the median and were mostly too high, most of all in the magnets Fe and FeSn, at 1.7 and 2.6 times the measured."}, "notes": ["BoltzTraP2 interpolated the bands from 295 irreducible k-points. The sums over the Fermi surface are at 300 K, without spin–orbit coupling. The plasma frequency is Drude's, unscreened. All electrons are taken to have one mean free path λ, which isn't calculated. Correlations that make electrons heavier are left out.", "r²SCAN puts europium's filled 4f states too high, so the real crystal may be a semiconductor, with no Fermi surface.", "These are the figures of the magnetic order that is given, and can change much with that order.", "The remaining notes are on the crystal's structure and ground state.", "r²SCAN can make the volume of a compound of divalent Eu 5% too small.", "r²SCAN can choose the wrong magnetic order in a metal."], "caution": "Some of these results are doubtful; see the notes after them.", "structure": {"cell": {"a": 12.861, "b": 7.814, "c": 6.373}, "sites": [["Eu", "4c", 0, 0.2251, 0.25], ["Zn", "8e", 0.2843, 0, 0], ["Si", "8g", 0.1169, 0.8046, 0.25], ["O", "4c", 0, 0.901, 0.25], ["O", "8g", 0.1971, 0.967, 0.25], ["O", "16h", 0.1246, 0.3041, 0.536]], "relaxed_in": "r²SCAN", "starting_structure": "a guess, made by putting other elements into another crystal's structure, and relaxing or resizing it with learned potentials"}, "values": {"plasma_frequency_eV": 0.42, "rms_fermi_velocity_1e5_m_per_s": 1.27, "resistivity_times_mean_free_path_1e-16_ohm_m2": 669, "lowest_plasma_frequency_eV": 0.41, "highest_plasma_frequency_eV": 0.42, "resistivity_times_mean_free_path_along_best_axis_1e-16_ohm_m2": 588, "resistivity_times_mean_free_path_along_worst_axis_1e-16_ohm_m2": 723}, "ground_state": {"method": "r²SCAN", "program": "dft", "energy_above_hull_meV_per_atom": 11, "magnetic_order": "antiferromagnetic", "kind_of_order_is_decided_in_this_method": false}, "notes_on_the_results": {"notes": ["The plasma frequency is 0.42 eV along b, 0.42 along a and 0.41 along c, with a root mean square of 0.42. On their own k-mesh, these sums have 0.055 states per eV and atom at the Fermi level.", "The resistivity times λ is 588 × 10⁻¹⁶ Ω m² along c, 713 along a and 723 along b, with a harmonic mean of 669.", "In this method it has few carriers, whose number rests on a slight overlap of the bands, so these figures are only rough.", "The remaining notes are on the crystal's structure and ground state.", "The magnetic order is undecided, since the lowest states are too close to rank with confidence.", "r²SCAN puts europium's filled 4f states too high, which often closes a gap. In that functional the crystal's electrons nearly fill whole bands, so the real one may well be a semiconductor."]}, "run_times": {"this_property": ["r²SCAN single point with band energies, 5 runs (24 atoms, 288 k-points, spin-polarised): from 40 s (bands at 120 k-points) to 3.3 min (bands at 320 k-points) on 16 vCPUs, summing to 11 min.", "BoltzTraP2, band interpolation and Boltzmann transport, 3 runs (24 atoms, 16 bands): from 4 s (52 irreducible k-points) to 6 s (295 irreducible k-points) on 4 vCPUs (AMD EPYC), summing to 15 s.", "Together these used 2.9 vCPU-hours."]}}